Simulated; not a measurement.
{"property": "structure and energy of a dislocation's core", "host": "BP", "host_structure": "zinc-blende", "dislocation": "perfect screw dislocation", "burgers_vector": "1/2⟨110⟩, 3.21 Å long", "line": "⟨110⟩", "form": "a bonding from a further search, split or spread over 7 Å", "series": "The perfect screw dislocation by host and by form, and the dislocations of BP.", "cell": "A periodic cell of 288 atoms, 6.4 Å long along the line, has two straight dislocations of opposite sign. Each lies 16 Å from the nearest other, and the cell was strained to cancel its mean stress, except along the line. They were begun undissociated, and the cell is too small for widely split partials.", "method": "Plane-wave PAW DFT, at 0 K, with no vibrations or spin–orbit coupling. Every run has a cutoff of 330 eV (the middle of its fade, and below the program's default for many elements) and Gaussian smearing of 0.01 eV. r²SCAN relaxed the structures, at its own lattice. The values in HSE06 and a dielectric-dependent r²SCAN hybrid (11.4% exact exchange, which is 1/ε∞ in r²SCAN) are single points on those. Each supercell's energy follows the DFT code's search for lower electronic states, magnetic ones included. Forces are under 0.005 eV/Å on a 1×1×2 k-mesh that is shifted by a quarter step. The final energies and bands are on Γ-centred meshes, of 1×1×6 in r²SCAN, and 1×1×4 in HSE06 and the dielectric-dependent r²SCAN hybrid.", "search": "Classical potentials, fitted to other crystals of this sort or to this one, relaxed 7580 starts from elasticity, some after heating. DFT relaxed 2 of their low or well-known forms. It also relaxed 2 from further searches in this crystal or its relatives, by DFT or with a potential's help. The learned potential PET-MAD then relaxed 320 random leaps from the lowest, and DFT relaxed none of its other forms. Only neutral, stoichiometric cells of this period were tried.", "definition": "Energies are for each Å of one dislocation, as the mean of the two. The excess is over the same atoms in the perfect crystal, and depends on this cell. The core's energy is that less the array's anisotropic elastic energy, such that a lone dipole of width d along x has 2 E_core + 2 K ln(d/b). So it depends on the choice of b as the core's radius. The excess volume is the cell's over the crystal's for the same atoms, at the crystal's length along the line. Forms are compared by the core's energy, with r²SCAN's elastic energies in every method.", "known_errors": "This kind of calculation missed its check against measurements. Only 4 of 11 HSE06 level depths were within a factor of 1.5 (median error 61%), and those of partials in CdTe, ZnSe and GaN, which charge each other in these cells, were 680–850% too deep. r²SCAN matched 9 of 11 imaged forms, no better than guessing, missing AlN's edge and GaN's mixed core. Two spacings in CdTe were 1% and 11% too wide. Energies and bond lengths are unchecked. For the lowest forms of 12 partials and Lomer dislocations, a cell with 1.8 times the atoms changed the core's energy by 0.005 eV/Å (2%) on average, and the array's HSE06 gap by 0.05 eV (5%). Split and metallic cores can change several times as much. In 19 random cases, twice as many leaps from another seed found a lower form twice, by up to 0.015 eV/Å (4%), and once missed the first search's, by 0.07 eV/Å (12%). In 58 tests of r²SCAN, PBEsol and RPBE on small cells, these settings gave forces within 0.5% of those at 600 eV with the default cores.", "doubts": ["Some of these results are doubtful; see the notes after them."], "excess_energy_eV_per_ang": {"r²SCAN": 1.614, "HSE06": 1.625, "dielectric-dependent r²SCAN hybrid": 1.658}, "agreement": "They span 0.044 eV/Å, or 3% of their mean size.", "in_r²SCAN": {"core_energy_eV_per_ang": 0.719, "elastic_energy_eV_per_ang": 0.895, "prefactor_K_eV_per_ang": 0.862, "excess_volume_ang3_per_ang": 2.6, "crystal": {"lattice_ang": {"a": 4.536}, "stiffness_GPa": {"C11": 362, "C12": 73, "C44": 198}}}, "forms": {"energy_over_r²SCAN's_lowest_form_eV_per_ang": {"a bonding from a further search, split or spread over 7 Å": {"r²SCAN": 0.0, "HSE06": 0.0, "dielectric-dependent r²SCAN hybrid": 0.0}, "glide set, reconstructed with a double period": {"r²SCAN": 0.095, "HSE06": 0.108, "dielectric-dependent r²SCAN hybrid": 0.1}, "shuffle set, in the middle of a six-membered ring (rings as seen along the line)": {"r²SCAN": 0.387, "HSE06": 0.389, "dielectric-dependent r²SCAN hybrid": 0.391}}, "agreement": "No method puts another form more than 0.005 eV/Å below r²SCAN's lowest."}, "Kohn_Sham_levels": {"about": "In eV above the perfect crystal's valence edge, as the potential at the atoms farthest from the cores places it, and at the mesh's k-points. Each lowest_empty_level includes any fall that r²SCAN finds on a mesh with 3×3 points across the line, which catches valleys away from Γ. They include the shifts from the array's strain. Where has_gap is false, bands overlap or are partly filled. bands has up to four filled and four empty ones that reach into the gap (in a magnetic cell each is one spin's), each as its lowest and highest level, its filling, and at its end nearest mid-gap its shares within 2.3 bonds of each core (where an even spread gives 0.13).", "r²SCAN": {"crystal's_gap": 1.42, "highest_filled_level": 0.15, "lowest_empty_level": 1.19, "has_gap": true}, "HSE06": {"crystal's_gap": 1.96, "highest_filled_level": 0.15, "lowest_empty_level": 1.75, "has_gap": true, "bands": [[-0.44, 0.08, 1.0, 0.13, 0.13], [-0.37, 0.15, 1.0, 0.09, 0.09], [1.75, 1.88, 0.0, 0.06, 0.16], [1.81, 1.91, 0.0, 0.17, 0.07], [1.88, 2.46, 0.0, 0.17, 0.07]]}, "dielectric-dependent r²SCAN hybrid": {"crystal's_gap": 2.0, "highest_filled_level": 0.15, "lowest_empty_level": 1.78, "has_gap": true}}, "structure_in_r²SCAN": {"about": "z is along the line, and y normal to {111}. The atoms nearest to a core are given as element, x, y and z in Å from its middle, and Löwdin charge in e (less the cell's mean). Atoms count as bonded within 1.2 times the crystal's bond, and like ones that share no unlike neighbour within 1.22 times their covalent radii's sum and 1.4 bonds (1.5 if both lack a neighbour).", "cell_ang": [[17.12, -15.76, 1.6], [16.45, 15.76, -1.6], [0.0, 0.0, 6.42]], "one of the two cores": {"period_ang": 6.42, "in_6.42_ang_of_line": {"rings_of_3_4_5_or_7_atoms": {"5": 6}, "atoms_without_their_four_usual_neighbours": {"B bonded to 1 B and 3 P": 2, "P bonded to 3 B and 1 P": 2}}, "shortest_and_longest_bonds_ang": {"B–P": [1.87, 2.12], "P–P": [2.36, 2.36], "B–B": [1.88, 1.88]}, "least_and_greatest_bond_angle_deg": [86, 129], "least_and_greatest_Voronoi_volume_percent_over_the_crystal's": [-6.0, 11.2], "atoms": ["P -0.19 -0.37 4.31 0.61", "P -0.24 -0.34 0.97 0.68", "B 0.64 0.28 2.62 -0.65", "B 0.88 0.26 5.87 -0.64", "B -1.81 0.49 5.09 -0.56", "B -1.85 0.51 0.55 -0.58", "B -0.42 -2.33 4.07 -0.61", "B -0.45 -2.33 0.84 -0.62", "P 2.36 -0.59 2.44 0.57", "P 0.98 2.24 2.45 0.60", "P 1.05 2.24 5.66 0.61", "P 2.47 -0.59 0.08 0.60", "P -1.76 2.34 4.37 0.62", "B 0.10 2.94 4.12 -0.62", "P -1.76 2.38 1.02 0.66", "B 0.11 2.96 0.88 -0.63", "P 0.46 -3.05 2.50 0.65", "P 0.49 -3.05 5.72 0.65", "B 2.33 -2.50 2.68 -0.66", "B 2.36 -2.47 5.98 -0.66", "P -3.45 -0.29 1.48 0.56", "P -3.51 -0.31 4.79 0.65", "P -2.33 -2.90 3.69 0.59"]}}, "notes_on_the_results": {"doubts": ["A core is split or spread over 7 Å, so its parts lie nearer to the other dislocation than its middle does, and its energy depends on this cell more than a compact one's.", "The lowest form here is split into two 30° partials, side by side. "]}, "run_times": ["r²SCAN relaxations of a clean dipole's atoms and cell, in the DFT code, 2 runs (288 atoms): 392 to 394 s each on 8 vCPUs (Intel Xeon).", "r²SCAN band edges of a clean dipole, in the DFT code, 2 runs (288 atoms): 50 to 60 s each on 16 vCPUs (Intel Xeon).", "r²SCAN band edges of a clean dipole, in the DFT code (288 atoms): 120 s on 60 vCPUs (AMD EPYC).", "r²SCAN single point of a clean dipole, with a search for lower electronic states, in the DFT code (288 atoms): 95 s on 16 vCPUs (AMD EPYC).", "HSE06 single point of a clean dipole, with a search for lower electronic states, in the DFT code (288 atoms): 620 s on 16 vCPUs (AMD EPYC).", "dielectric-dependent r²SCAN hybrid single point of a clean dipole, with a search for lower electronic states, in the DFT code (288 atoms): 1,057 s on 16 vCPUs (Intel Xeon).", "a search for other forms of the cores, with the learned potential PET-MAD, 2 runs (288 atoms): 445 to 472 s each on 16 vCPUs (Intel Xeon).", "r²SCAN single point of the perfect supercell, with a search for lower electronic states, in the DFT code (288 atoms): 88 s on 16 vCPUs (AMD EPYC).", "HSE06 single point of the perfect supercell, with a search for lower electronic states, in the DFT code (288 atoms): 17 s on one H200.", "dielectric-dependent r²SCAN hybrid single point of the perfect supercell, with a search for lower electronic states, in the DFT code (288 atoms): 36 s on one H100."]}